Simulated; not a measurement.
{"series": "Selective deposition: each precursor on a layer of hexyne [3-hexyne] on bare TiN(100)", "what_changes": "the precursor", "about": "These values are gathered from the members' own records, and the series may have further members that aren't given here. A pair of members is compared in the methods that have both. The methods disagree on it if two put it in opposite orders, each by more than any stated margin, and it's otherwise too close to tell if one is within that margin. Signs are counted likewise. A percentage is null where the mean size is within the margin. Agreement between methods doesn't show that they're right.", "quantities": [{"quantity": "the whole precursor's adsorption energy on the full layer, in eV", "methods_and_checks": ["Plane-wave PAW DFT on slabs in the DFT code. Learned potentials proposed the structures, r²SCAN+rVV10 converged them, and any other method is a single point on those. Energies have no zero-point terms. Each member has the fastest of its searched reactions, by transition-state theory at 250 °C and 10 Pa, so the sort can change along the series. A product can fall back until its by-product leaves, or until a further step uses it up, which is assumed to take a second. An H atom that splits off an arriving molecule on a metal is assumed not to return. The layer is one packing in a small periodic cell, on an ideal slab, and a missing molecule repeats in every cell. A real layer has a range of gaps, and boundaries and dirt, and can spread aside to make room. A co-reactant can also change it, as by hydrolysing a silane's remaining ligands. So these numbers don't say whether a real film grows. No barrier in a layer has been checked against a measurement. Forty cases on layers were searched again, from another seed and with twice the effort. In r²SCAN+rVV10, 76 bound states moved by 0.06 eV on average (5% of the binding), and three were lower by 0.2 to 0.9 eV. 126 reactions' tops moved by 0.15 eV (13% of their mean distance from the gas's level): 12 were lower by 0.2 to 1.3 eV, and 14 higher by 0.2 to 1.0. So the fastest rate at 250 °C moved over a hundredfold on 17 of 75 faces. Both searches share their potentials and their rules for sites, and can miss the same path. These are calculated steps on ideal slabs, and no forecast of whether or where a film grows, even where the methods agree. A rule that we built on such steps called 22 of 50 published cases of selective deposition rightly (44%), where always saying “no selectivity” gets 25."], "members": [{"member": "Hf(NMe₂)₄ [tetrakis(dimethylamido)hafnium]", "r²SCAN+rVV10": -0.73, "rev-vdW-DF2": -0.6, "optB88-vdW": -0.92}, {"member": "HfCl₄ [hafnium tetrachloride]", "r²SCAN+rVV10": -0.45, "rev-vdW-DF2": -0.35, "optB88-vdW": -0.55}, {"member": "Mo(NtBu)₂(NMe₂)₂ [bis(tert-butylimido)bis(dimethylamido)molybdenum]", "r²SCAN+rVV10": -0.78, "rev-vdW-DF2": -0.61, "optB88-vdW": -0.98}, {"member": "Mo(PhEt)₂ [bis(ethylbenzene)molybdenum]", "r²SCAN+rVV10": -0.79, "rev-vdW-DF2": -0.72, "optB88-vdW": -1.03}, {"member": "Mo(cht)(CO)₃ [tricarbonyl(cycloheptatriene)molybdenum]", "r²SCAN+rVV10": -0.68, "rev-vdW-DF2": -0.46, "optB88-vdW": -0.79}, {"member": "MoCl₅ [molybdenum pentachloride]", "r²SCAN+rVV10": -2.99, "rev-vdW-DF2": -1.98, "optB88-vdW": -2.3}, {"member": "MoF₆ [molybdenum hexafluoride]", "r²SCAN+rVV10": -4.06, "rev-vdW-DF2": -2.75, "optB88-vdW": -3.24}, {"member": "MoO₂Cl₂ [dichlorodioxomolybdenum]", "r²SCAN+rVV10": -3.56, "rev-vdW-DF2": -2.8, "optB88-vdW": -2.97}, {"member": "Ru(EtCp)₂ [bis(ethylcyclopentadienyl)ruthenium]", "r²SCAN+rVV10": -0.76, "rev-vdW-DF2": -0.66, "optB88-vdW": -0.92}, {"member": "Ru(PhEt)(Et-chd) [(1-ethyl-1,4-cyclohexadiene)(ethylbenzene)ruthenium]", "r²SCAN+rVV10": -0.85, "rev-vdW-DF2": -0.73, "optB88-vdW": -1.07}, {"member": "Ru(tmm)(CO)₃ [tricarbonyl(trimethylenemethane)ruthenium]", "r²SCAN+rVV10": -0.59, "rev-vdW-DF2": -0.39, "optB88-vdW": -0.66}, {"member": "RuCp₂ [bis(cyclopentadienyl)ruthenium]", "r²SCAN+rVV10": -0.67, "rev-vdW-DF2": -0.55, "optB88-vdW": -0.78}, {"member": "RuO₄ [ruthenium tetroxide]", "r²SCAN+rVV10": -4.76, "rev-vdW-DF2": -3.7, "optB88-vdW": -4.1}]}, {"quantity": "the energy of the fastest reaction's top on the full layer, from the reactants, in eV", "methods_and_checks": ["Plane-wave PAW DFT on slabs in the DFT code. Learned potentials proposed the structures, r²SCAN+rVV10 converged them, and any other method is a single point on those. Energies have no zero-point terms. Each member has the fastest of its searched reactions, by transition-state theory at 250 °C and 10 Pa, so the sort can change along the series. A product can fall back until its by-product leaves, or until a further step uses it up, which is assumed to take a second. An H atom that splits off an arriving molecule on a metal is assumed not to return. The layer is one packing in a small periodic cell, on an ideal slab, and a missing molecule repeats in every cell. A real layer has a range of gaps, and boundaries and dirt, and can spread aside to make room. A co-reactant can also change it, as by hydrolysing a silane's remaining ligands. So these numbers don't say whether a real film grows. No barrier in a layer has been checked against a measurement. Forty cases on layers were searched again, from another seed and with twice the effort. In r²SCAN+rVV10, 76 bound states moved by 0.06 eV on average (5% of the binding), and three were lower by 0.2 to 0.9 eV. 126 reactions' tops moved by 0.15 eV (13% of their mean distance from the gas's level): 12 were lower by 0.2 to 1.3 eV, and 14 higher by 0.2 to 1.0. So the fastest rate at 250 °C moved over a hundredfold on 17 of 75 faces. Both searches share their potentials and their rules for sites, and can miss the same path. These are calculated steps on ideal slabs, and no forecast of whether or where a film grows, even where the methods agree. A rule that we built on such steps called 22 of 50 published cases of selective deposition rightly (44%), where always saying “no selectivity” gets 25."], "members": [{"member": "Hf(NMe₂)₄ [tetrakis(dimethylamido)hafnium]", "note": "Hf(NMe₂)₄ → C₈H₂₃HfN₄* + H*, by C–H scission, on the face's metal atoms. Its top is a constrained structure, and no saddle. Its product has a HfC₈H₂₃N₄ with no bond to the face or the layer. Whether that would stay wasn't calculated.", "r²SCAN+rVV10": 0.97, "rev-vdW-DF2": 1.03, "optB88-vdW": 0.67}, {"member": "HfCl₄ [hafnium tetrachloride]", "note": "No attack on the inhibitor was searched, since none of the usual sorts suits it and this precursor. The products of scission of its Hf–Cl bond didn't keep their bonds as DFT relaxed them."}, {"member": "Mo(NtBu)₂(NMe₂)₂ [bis(tert-butylimido)bis(dimethylamido)molybdenum]", "note": "Mo(NtBu)₂(NMe₂)₂ → Mo(NtBu)₂(NMe₂)* + NMe₂*. Its product has a MoC₁₀H₂₄N₃ with no bond to the face or the layer. Whether that would stay wasn't calculated. The single point of the reaction's top lies 0.12 eV below the run that made its structure, so the two are probably in different electronic states. Somewhere on its path inhibitors have moved across the face, with no barrier calculated for that. Somewhere on its path other bonds changed too, or an inhibitor was pushed up.", "r²SCAN+rVV10": 1.44, "rev-vdW-DF2": 1.85, "optB88-vdW": 1.36}, {"member": "Mo(PhEt)₂ [bis(ethylbenzene)molybdenum]", "note": "No attack on the inhibitor was searched, since none of the usual sorts suits it and this precursor. The clean face's reaction Mo(PhEt)₂ → C₁₆H₁₉Mo* + H*, by C–H scission, with the H going to the face's N wasn't searched here. The products of scission of one of its C–H bonds on the face's metal atoms didn't keep their bonds as DFT relaxed them. The products of scission of its Mo–PhEt bond didn't keep their bonds as DFT relaxed them."}, {"member": "Mo(cht)(CO)₃ [tricarbonyl(cycloheptatriene)molybdenum]", "note": "Mo(cht)(CO)₃ → C₁₀H₇MoO₃* + H*, by C–H scission, on the face's metal atoms. Its product has a MoC₁₀H₇O₃ with no bond to the face or the layer. Whether that would stay wasn't calculated.", "r²SCAN+rVV10": 1.9, "rev-vdW-DF2": 2.04, "optB88-vdW": 1.73}, {"member": "MoCl₅ [molybdenum pentachloride]", "note": "No attack on the inhibitor was searched, since none of the usual sorts suits it and this precursor. The products of scission of its Mo–Cl bond didn't keep their bonds as DFT relaxed them."}, {"member": "MoF₆ [molybdenum hexafluoride]", "note": "MoF₆ → MoF₅* + F*. It rises to its products."}, {"member": "MoOCl₄ [tetrachlorooxomolybdenum]", "note": "MoOCl₄ → its products* (Mo–Cl parted). It's taken to have no barrier, which DFT didn't test."}, {"member": "MoO₂Cl₂ [dichlorodioxomolybdenum]", "note": "No attack on the inhibitor was searched, since none of the usual sorts suits it and this precursor. The products of scission of its Mo–Cl bond didn't keep their bonds as DFT relaxed them."}, {"member": "Ru(EtCp)₂ [bis(ethylcyclopentadienyl)ruthenium]", "note": "No attack on the inhibitor was searched, since none of the usual sorts suits it and this precursor. The clean face's reaction Ru(EtCp)₂ → Ru(EtCp)* + EtCp* wasn't searched here. The clean face's reaction Ru(EtCp)₂ → C₁₄H₁₇Ru* + H*, by C–H scission, with the H going to the face's N wasn't searched here. The products of scission of one of its C–H bonds on the face's metal atoms didn't keep their bonds as DFT relaxed them."}, {"member": "Ru(PhEt)(Et-chd) [(1-ethyl-1,4-cyclohexadiene)(ethylbenzene)ruthenium]", "note": "Ru(PhEt)(Et-chd) → Ru(PhEt)* + Et-chd*. Its top is a constrained structure, and no saddle.", "r²SCAN+rVV10": 3.18, "rev-vdW-DF2": 3.5, "optB88-vdW": 3.19}, {"member": "Ru(tmm)(CO)₃ [tricarbonyl(trimethylenemethane)ruthenium]", "note": "Ru(tmm)(CO)₃ → Ru(tmm)(CO)₂* + CO*. Its top is a constrained structure, and no saddle.", "r²SCAN+rVV10": 1.07, "rev-vdW-DF2": 1.43, "optB88-vdW": 1.09}, {"member": "RuCp₂ [bis(cyclopentadienyl)ruthenium]", "note": "RuCp₂ → C₁₀H₉Ru* + H*, by C–H scission, on the face's metal atoms.", "r²SCAN+rVV10": 2.23, "rev-vdW-DF2": 2.44, "optB88-vdW": 2.2}, {"member": "RuO₄ [ruthenium tetroxide]", "note": "RuO₄ → its products* (Ru–O parted). It's taken to have no barrier, which DFT didn't test. Somewhere on its path other bonds changed too, or an inhibitor was pushed up."}]}, {"quantity": "the whole precursor's adsorption energy on the layer with one molecule missing, in eV", "methods_and_checks": ["Plane-wave PAW DFT on slabs in the DFT code. Learned potentials proposed the structures, r²SCAN+rVV10 converged them, and any other method is a single point on those. Energies have no zero-point terms. Each member has the fastest of its searched reactions, by transition-state theory at 250 °C and 10 Pa, so the sort can change along the series. A product can fall back until its by-product leaves, or until a further step uses it up, which is assumed to take a second. An H atom that splits off an arriving molecule on a metal is assumed not to return. The layer is one packing in a small periodic cell, on an ideal slab, and a missing molecule repeats in every cell. A real layer has a range of gaps, and boundaries and dirt, and can spread aside to make room. A co-reactant can also change it, as by hydrolysing a silane's remaining ligands. So these numbers don't say whether a real film grows. No barrier in a layer has been checked against a measurement. Forty cases on layers were searched again, from another seed and with twice the effort. In r²SCAN+rVV10, 76 bound states moved by 0.06 eV on average (5% of the binding), and three were lower by 0.2 to 0.9 eV. 126 reactions' tops moved by 0.15 eV (13% of their mean distance from the gas's level): 12 were lower by 0.2 to 1.3 eV, and 14 higher by 0.2 to 1.0. So the fastest rate at 250 °C moved over a hundredfold on 17 of 75 faces. Both searches share their potentials and their rules for sites, and can miss the same path. These are calculated steps on ideal slabs, and no forecast of whether or where a film grows, even where the methods agree. A rule that we built on such steps called 22 of 50 published cases of selective deposition rightly (44%), where always saying “no selectivity” gets 25."], "members": [{"member": "Hf(NMe₂)₄ [tetrakis(dimethylamido)hafnium]", "r²SCAN+rVV10": -1.05, "rev-vdW-DF2": -0.87, "optB88-vdW": -1.24}, {"member": "HfCl₄ [hafnium tetrachloride]", "r²SCAN+rVV10": -2.06, "rev-vdW-DF2": -1.63, "optB88-vdW": -1.84}, {"member": "Mo(NtBu)₂(NMe₂)₂ [bis(tert-butylimido)bis(dimethylamido)molybdenum]", "r²SCAN+rVV10": -1.07, "rev-vdW-DF2": -0.9, "optB88-vdW": -1.32}, {"member": "Mo(PhEt)₂ [bis(ethylbenzene)molybdenum]", "r²SCAN+rVV10": -1.05, "rev-vdW-DF2": -0.85, "optB88-vdW": -1.22}, {"member": "Mo(cht)(CO)₃ [tricarbonyl(cycloheptatriene)molybdenum]", "r²SCAN+rVV10": -1.32, "rev-vdW-DF2": -0.91, "optB88-vdW": -1.29}, {"member": "MoCl₅ [molybdenum pentachloride]", "r²SCAN+rVV10": -5.36, "rev-vdW-DF2": -4.52, "optB88-vdW": -4.77}, {"member": "MoF₆ [molybdenum hexafluoride]", "r²SCAN+rVV10": -4.96, "rev-vdW-DF2": -4.0, "optB88-vdW": -4.38}, {"member": "MoOCl₄ [tetrachlorooxomolybdenum]", "r²SCAN+rVV10": -5.43, "rev-vdW-DF2": -4.37, "optB88-vdW": -4.69}, {"member": "MoO₂Cl₂ [dichlorodioxomolybdenum]", "r²SCAN+rVV10": -4.27, "rev-vdW-DF2": -3.55, "optB88-vdW": -3.8}, {"member": "Ru(EtCp)₂ [bis(ethylcyclopentadienyl)ruthenium]", "r²SCAN+rVV10": -1.06, "rev-vdW-DF2": -0.9, "optB88-vdW": -1.23}, {"member": "Ru(PhEt)(Et-chd) [(1-ethyl-1,4-cyclohexadiene)(ethylbenzene)ruthenium]", "r²SCAN+rVV10": -1.04, "rev-vdW-DF2": -0.86, "optB88-vdW": -1.22}, {"member": "Ru(tmm)(CO)₃ [tricarbonyl(trimethylenemethane)ruthenium]", "r²SCAN+rVV10": -0.86, "rev-vdW-DF2": -0.69, "optB88-vdW": -0.98}, {"member": "RuCp₂ [bis(cyclopentadienyl)ruthenium]", "r²SCAN+rVV10": -0.93, "rev-vdW-DF2": -0.77, "optB88-vdW": -1.04}, {"member": "RuO₄ [ruthenium tetroxide]", "note": "No sound bound state of the whole precursor was found, but a pose reacted as DFT relaxed it."}]}, {"quantity": "the energy of the fastest reaction's top on the layer with one molecule missing, from the reactants, in eV", "methods_and_checks": ["Plane-wave PAW DFT on slabs in the DFT code. Learned potentials proposed the structures, r²SCAN+rVV10 converged them, and any other method is a single point on those. Energies have no zero-point terms. Each member has the fastest of its searched reactions, by transition-state theory at 250 °C and 10 Pa, so the sort can change along the series. A product can fall back until its by-product leaves, or until a further step uses it up, which is assumed to take a second. An H atom that splits off an arriving molecule on a metal is assumed not to return. The layer is one packing in a small periodic cell, on an ideal slab, and a missing molecule repeats in every cell. A real layer has a range of gaps, and boundaries and dirt, and can spread aside to make room. A co-reactant can also change it, as by hydrolysing a silane's remaining ligands. So these numbers don't say whether a real film grows. No barrier in a layer has been checked against a measurement. Forty cases on layers were searched again, from another seed and with twice the effort. In r²SCAN+rVV10, 76 bound states moved by 0.06 eV on average (5% of the binding), and three were lower by 0.2 to 0.9 eV. 126 reactions' tops moved by 0.15 eV (13% of their mean distance from the gas's level): 12 were lower by 0.2 to 1.3 eV, and 14 higher by 0.2 to 1.0. So the fastest rate at 250 °C moved over a hundredfold on 17 of 75 faces. Both searches share their potentials and their rules for sites, and can miss the same path. These are calculated steps on ideal slabs, and no forecast of whether or where a film grows, even where the methods agree. A rule that we built on such steps called 22 of 50 published cases of selective deposition rightly (44%), where always saying “no selectivity” gets 25."], "members": [{"member": "Hf(NMe₂)₄ [tetrakis(dimethylamido)hafnium]", "note": "No attack on the inhibitor was searched, since none of the usual sorts suits it and this precursor. The clean face's reaction Hf(NMe₂)₄ → C₈H₂₃HfN₄* + H*, by C–H scission, with the H going to the face's N wasn't searched here. The clean face's reaction Hf(NMe₂)₄ → Hf(NMe₂)₃* + NMe₂* wasn't searched here. The products of scission of one of its C–H bonds on the face's metal atoms didn't keep their bonds as DFT relaxed them."}, {"member": "HfCl₄ [hafnium tetrachloride]", "note": "HfCl₄ → HfCl₃* + Cl*.", "r²SCAN+rVV10": -1.16, "rev-vdW-DF2": -0.75, "optB88-vdW": -0.98}, {"member": "Mo(NtBu)₂(NMe₂)₂ [bis(tert-butylimido)bis(dimethylamido)molybdenum]", "note": "Mo(NtBu)₂(NMe₂)₂ → Mo(NtBu)₂(NMe₂)* + NMe₂*. Its top is a constrained structure, and no saddle. Its product has a MoC₁₀H₂₄N₃ with no bond to the face or the layer. Whether that would stay wasn't calculated.", "r²SCAN+rVV10": 0.41, "rev-vdW-DF2": 0.74, "optB88-vdW": 0.26}, {"member": "Mo(PhEt)₂ [bis(ethylbenzene)molybdenum]", "note": "Mo(PhEt)₂ → C₁₆H₁₉Mo* + H*, by C–H scission, on the face's metal atoms.", "r²SCAN+rVV10": 0.4, "rev-vdW-DF2": 0.67, "optB88-vdW": 0.31}, {"member": "Mo(cht)(CO)₃ [tricarbonyl(cycloheptatriene)molybdenum]", "note": "Mo(cht)(CO)₃ → C₁₀H₇MoO₃* + H*, by C–H scission, with the H going to the face's N. Its top is a constrained structure, and no saddle. ", "r²SCAN+rVV10": 0.26, "rev-vdW-DF2": 0.61, "optB88-vdW": 0.33}, {"member": "MoCl₅ [molybdenum pentachloride]", "note": "No further reaction was searched, since in the learned potential the precursor reacts freely with the face itself. The products of scission of its Mo–Cl bond didn't keep their bonds as DFT relaxed them."}, {"member": "MoF₆ [molybdenum hexafluoride]", "note": "MoF₆ → MoF₅* + F*.", "r²SCAN+rVV10": -4.5, "rev-vdW-DF2": -3.54, "optB88-vdW": -3.95}, {"member": "MoOCl₄ [tetrachlorooxomolybdenum]", "note": "MoOCl₄ → MoOCl₃* + Cl*.", "r²SCAN+rVV10": -4.81, "rev-vdW-DF2": -3.8, "optB88-vdW": -4.16}, {"member": "MoO₂Cl₂ [dichlorodioxomolybdenum]", "note": "MoO₂Cl₂ → MoO₂Cl* + Cl*.", "r²SCAN+rVV10": -3.58, "rev-vdW-DF2": -2.83, "optB88-vdW": -3.16}, {"member": "Ru(EtCp)₂ [bis(ethylcyclopentadienyl)ruthenium]", "note": "Ru(EtCp)₂ → C₁₄H₁₇Ru* + H*, by C–H scission, on the face's metal atoms.", "r²SCAN+rVV10": 0.81, "rev-vdW-DF2": 1.03, "optB88-vdW": 0.67}, {"member": "Ru(PhEt)(Et-chd) [(1-ethyl-1,4-cyclohexadiene)(ethylbenzene)ruthenium]", "note": "Ru(PhEt)(Et-chd) → Ru(PhEt)* + Et-chd*. Its top is a constrained structure, and no saddle.", "r²SCAN+rVV10": 1.2, "rev-vdW-DF2": 1.5, "optB88-vdW": 0.96}, {"member": "Ru(tmm)(CO)₃ [tricarbonyl(trimethylenemethane)ruthenium]", "note": "No attack on the inhibitor was searched, since none of the usual sorts suits it and this precursor. The clean face's reaction Ru(tmm)(CO)₃ → C₇H₅O₃Ru* + H*, by C–H scission, with the H going to the face's N wasn't searched here. The clean face's reaction Ru(tmm)(CO)₃ → RuC₇H₆O₃*, with new covalent bonds wasn't searched here. The products of scission of its Ru–CO bond didn't keep their bonds as DFT relaxed them."}, {"member": "RuCp₂ [bis(cyclopentadienyl)ruthenium]", "note": "RuCp₂ → C₁₀H₉Ru* + H*, by C–H scission, on the face's metal atoms.", "r²SCAN+rVV10": 0.78, "rev-vdW-DF2": 1.0, "optB88-vdW": 0.69}, {"member": "RuO₄ [ruthenium tetroxide]", "note": "RuO₄ → RuO₃* + O*. No top was located. Somewhere on its path other bonds changed too, or an inhibitor was pushed up."}]}]}